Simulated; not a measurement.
{"property": "local vibrational modes of a defect", "host": "wurtzite GaN", "formula": "GaN", "defect": "B on a site of Ga paired with P on a site of N", "symbol": "B_Ga–P_N", "charge": "0", "space_group_of_the_host": "P6_3mc", "series": ["Local modes of B on a site of Ga paired with another defect, in wurtzite GaN", "Local modes of B_Ga–P_N in wurtzite GaN, by charge", "Local modes of B_Ga–P_N(0) across hosts"], "method": "Every value is calculated by DFT, and not measured, in the plane-wave PAW program VASP 6.6.1, and is in the meta-GGA r²SCAN unless it's under another method's name. The cell has 72 sites, on the lattice of r²SCAN in our DFT code, with one mean-value k-point, a cutoff of 500 eV and the PAW files B_GW, Ga_d_GW, N_GW_new and P_GW. Each run began with a rough one in PBEsol. The form and spin that it starts from were the lowest at this charge in HSE06, in a search of many sites, shapes and spins in our DFT code, on an earlier build, in which this charge is stable for some Fermi levels. That leaves out states whose carrier spreads into the host's bands. Such a search misses a lower form in about 4% of cases. r²SCAN relaxed that start, and moved the light atom (B#1) by ±0.02 Å along three axes. The other force constants began as the perfect supercell's in r²SCAN, with guessed springs for new bonds. Those that a local mode needs were then calculated, by further moves along it, until at least 95% of it lay along calculated moves. That analysis is by our own code. To compare methods, the screened hybrid HSE06 and the GGAs PBEsol and RPBE were each set to relax the defect in that cell, and to move it there along the highest of those modes, up to three (only the highest of a degenerate set), allowing for a small change in their shape. All keep that one lattice. Each method's own would change its values. There is no dispersion term, spin–orbit coupling, temperature or zero-point expansion of the lattice.", "lab_check": "For modes of heavier atoms, r²SCAN passed a check against 45 measured lines in semiconductors, with none in an oxide. It found no mode for one. Its harmonic values of the rest were 2.0% off on average and 9% at worst, and its changes between defects in one host were 8% off, with the right sign in 269 of the 270 that were over 3%. HSE06 was about 2% off, and PBEsol and RPBE 3 to 4% too low. Over both H and heavier atoms, 45 isotope shifts were 4.6% off. Most of the measured lines were read in abstracts, reviews and tables, and no mode in a gap of the host's bands was among them.", "known_error": "In 95 defects in oxides, nitrides and other crystals with wide gaps, a cell of about twice this size changed local modes by 0.5% on average and 2.6% at most, but for one that relaxed otherwise. A 2×2×2 k-mesh changed those of about 120 defects by 0.2% on average and 3% at most. Harder PAW files at 950 eV changed 115 defects' modes by 0.5% on average and 7% at most. Moving every atom changed three defects' by at most 0.2%. A mode near a band's edge can count as local in one cell and not in another, and one can be missed if it's weakly localised, above all in a gap, or if it lies mostly on a displaced neighbour. Under 1,000 cm⁻¹ HSE06's values, which come from its forces, are now and then rough. ", "definitions": "A local mode here lies outside the perfect crystal's phonon bands (over 1% above their top, or in a gap and 2.5% clear of them), and has at least 30% of its kinetic energy on the light atoms and their neighbours. The defect's other atoms may have modes of their own, which are given apart, and only where they were calculated and lie over 2% above the bands. The point group is that of the atoms within about 3 Å of the defect, to 0.05 Å. Modes that it makes degenerate are given as one, at their mean, since the cell's shape and its k-points can split them, and can lower the point group too. Wavenumbers are harmonic unless they're called anharmonic, and are for each element's commonest isotope. Whether a mode shows in infrared absorption or Raman scattering isn't calculated. A light atom's force constants and own wavenumbers are with every other atom held, along its three principal axes, and aren't lines of a spectrum. Its quartiles are those of the wavenumbers among which its kinetic energy along that axis is shared once all atoms move. Inside the host's bands these are rough, since they rest mostly on the perfect crystal's force constants, and are no sharp lines. A small v is a vacancy.", "structure_in_r²SCAN": {"shape": "One P lies on a 4-fold site of N, with 1 B at 1.96 Å, 3 Ga at 2.23 Å and 3 N at 2.84 to 2.86 Å. One B lies on a 4-fold site of Ga, with 3 N at 1.63 to 1.65 Å and 1 P at 1.96 Å. Those two atoms are 1.96 Å apart.", "point_group": "Cs", "atoms_Å": {"B#1": "0.000 0.000 0.000", "N#2": "1.251 -0.858 -0.610", "N#3": "-0.122 1.514 -0.610", "N#4": "-0.135 -0.073 1.643", "P#5": "-1.592 -0.924 -0.664", "Ga#6": "-1.780 -3.050 -0.014", "Ga#7": "-1.792 -1.027 -2.883", "Ga#8": "-3.527 -0.022 -0.015"}, "largest_force_left_eV/Å": 0.007}, "electrons_in_r²SCAN": {"net_spin_μB": 0, "least_gap_within_one_spin_at_the_k_point_eV": 3.38, "energies_of_other_net_spins_above_it_unrelaxed_eV": {"2 μB": 3.37}}, "top_of_the_host's_phonon_bands_in_r²SCAN": "742 cm⁻¹, from the force constants of a perfect cell of 156 sites. Those lack the long-range field of the longest longitudinal optical waves, which may lie higher, or in a gap. Without that field a gap among the optical bands can also close, and a mode in it then isn't listed.", "local_modes": [{"r²SCAN_wavenumber_cm⁻¹": 838, "degeneracy": 1, "lies": "13% above the host's phonon bands", "shares_of_its_kinetic_energy": {"B#1": 0.68, "N#2": 0.08, "N#3": 0.08, "N#4": 0.06, "P#5": 0.03}, "moves_for_a_longest_of_1": {"B#1": "0.83 0.47 0.31", "N#2": "-0.25 -0.15 -0.10", "N#3": "-0.25 -0.13 -0.10", "N#4": "-0.23 -0.13 -0.07", "P#5": "-0.09 -0.06 -0.04"}, "changes_of_bonds_with_those_moves": {"B#1–N#2": -0.34, "B#1–N#3": -0.32, "B#1–N#4": -0.27, "B#1–P#5": 1.12}, "direction_of_B#1's_move": "72° from the c axis", "isotopes_in_r²SCAN": [{"change": "¹⁰B in place of ¹¹B at B#1", "wavenumber_cm⁻¹": 867, "shift_cm⁻¹": 28.5}], "by_method_cm⁻¹": {"r²SCAN": 838, "HSE06": 858, "PBEsol": 826, "RPBE": 835}, "methods'_range_as_%_of_their_mean": 3.8}, {"r²SCAN_wavenumber_cm⁻¹": 754, "degeneracy": 1, "lies": "2% above the host's phonon bands, but so near them that the longest longitudinal optical waves, which the cell lacks, may reach it", "shares_of_its_kinetic_energy": {"B#1": 0.32, "N#4": 0.18, "N#2": 0.06, "N#3": 0.06}, "moves_for_a_longest_of_1": {"B#1": "0.48 -0.88 0.04", "N#2": "-0.27 0.23 -0.16", "N#3": "-0.04 0.36 0.11", "N#4": "-0.33 0.58 -0.01"}, "changes_of_bonds_with_those_moves": {"B#1–N#2": -1.08, "B#1–N#3": 1.16}, "direction_of_B#1's_move": "88° from the c axis", "isotopes_in_r²SCAN": [{"change": "¹⁰B in place of ¹¹B at B#1", "wavenumber_cm⁻¹": 767, "shift_cm⁻¹": 13.1}, {"change": "¹⁵N in place of ¹⁴N at N#4", "wavenumber_cm⁻¹": 750, "shift_cm⁻¹": -3.9}], "by_method_cm⁻¹": {"r²SCAN": 754, "HSE06": 771, "PBEsol": 749, "RPBE": 761}, "methods'_range_as_%_of_their_mean": 2.9}, {"r²SCAN_wavenumber_cm⁻¹": 469, "degeneracy": 1, "lies": "in the gap between the host's phonon bands, from 342 to 538 cm⁻¹", "motion": "It's mostly a motion of other atoms, with under a tenth of its kinetic energy on B#1.", "shares_of_its_kinetic_energy": {"P#5": 0.57, "N#2": 0.08, "N#4": 0.07, "Ga#6": 0.07, "Ga#7": 0.07, "N#3": 0.05, "B#1": 0.05}, "moves_for_a_longest_of_1": {"B#1": "0.06 -0.40 0.31", "N#2": "0.09 -0.43 0.34", "N#3": "0.27 -0.21 0.31", "N#4": "-0.29 -0.38 0.17", "P#5": "0.07 0.57 -0.82", "Ga#6": "0.00 -0.21 0.10", "Ga#7": "0.00 -0.01 0.23"}, "changes_of_bonds_with_those_moves": {"B#1–N#3": 0.16, "B#1–N#4": -0.11}, "isotopes_in_r²SCAN": [{"change": "¹⁰B in place of ¹¹B at B#1", "wavenumber_cm⁻¹": 470, "shift_cm⁻¹": 0.5}], "by_method_cm⁻¹": {"r²SCAN": 469, "HSE06": 465, "PBEsol": 452, "RPBE": 460}, "methods'_range_as_%_of_their_mean": 3.7}, {"r²SCAN_wavenumber_cm⁻¹": 469, "degeneracy": 1, "lies": "in the gap between the host's phonon bands, from 342 to 538 cm⁻¹", "motion": "It's mostly a motion of other atoms, with under a tenth of its kinetic energy on B#1.", "shares_of_its_kinetic_energy": {"P#5": 0.45, "N#3": 0.12, "N#2": 0.12, "B#1": 0.09, "Ga#8": 0.07, "N#4": 0.05, "Ga#7": 0.03}, "moves_for_a_longest_of_1": {"B#1": "-0.44 0.57 0.22", "N#2": "-0.15 0.72 0.22", "N#3": "-0.55 0.49 0.24", "N#4": "-0.45 0.15 0.14", "P#5": "0.60 -0.56 -0.57", "Ga#6": "-0.02 0.09 -0.02", "Ga#7": "-0.01 0.01 0.16", "Ga#8": "-0.21 0.13 0.10"}, "changes_of_bonds_with_those_moves": {"B#1–N#2": 0.15}, "isotopes_in_r²SCAN": [{"change": "¹⁰B in place of ¹¹B at B#1", "wavenumber_cm⁻¹": 471, "shift_cm⁻¹": 2.7}]}, {"r²SCAN_wavenumber_cm⁻¹": 439, "degeneracy": 1, "lies": "in the gap between the host's phonon bands, from 342 to 538 cm⁻¹", "shares_of_its_kinetic_energy": {"P#5": 0.34, "N#2": 0.14, "B#1": 0.13, "N#3": 0.12, "Ga#6": 0.06, "Ga#8": 0.06, "N#4": 0.02}, "moves_for_a_longest_of_1": {"B#1": "0.48 -0.88 0.02", "N#2": "0.51 -0.73 0.02", "N#3": "0.32 -0.79 0.02", "N#4": "0.16 -0.32 0.01", "P#5": "0.47 -0.82 -0.03", "Ga#6": "0.02 0.26 -0.07", "Ga#8": "-0.23 0.12 0.07"}, "isotopes_in_r²SCAN": [{"change": "¹⁰B in place of ¹¹B at B#1", "wavenumber_cm⁻¹": 441, "shift_cm⁻¹": 2.4}]}, {"r²SCAN_wavenumber_cm⁻¹": 432, "degeneracy": 1, "lies": "in the gap between the host's phonon bands, from 342 to 538 cm⁻¹", "shares_of_its_kinetic_energy": {"B#1": 0.21, "N#4": 0.2, "N#2": 0.13, "N#3": 0.12, "P#5": 0.12, "Ga#7": 0.04}, "moves_for_a_longest_of_1": {"B#1": "0.27 0.16 -0.95", "N#2": "0.23 0.05 -0.65", "N#3": "0.15 0.16 -0.64", "N#4": "0.29 0.17 -0.79", "P#5": "0.06 0.02 -0.43", "Ga#6": "-0.01 -0.05 0.03", "Ga#7": "0.03 0.02 0.16", "Ga#8": "-0.06 0.02 0.03"}, "changes_of_bonds_with_those_moves": {"B#1–N#3": -0.1, "B#1–N#4": 0.15}, "direction_of_B#1's_move": "18° from the c axis", "isotopes_in_r²SCAN": [{"change": "¹⁰B in place of ¹¹B at B#1", "wavenumber_cm⁻¹": 436, "shift_cm⁻¹": 4.0}]}, {"r²SCAN_wavenumber_cm⁻¹": 405, "degeneracy": 1, "lies": "in the gap between the host's phonon bands, from 342 to 538 cm⁻¹", "motion": "It's mostly a motion of other atoms, with under a tenth of its kinetic energy on B#1.", "shares_of_its_kinetic_energy": {"P#5": 0.5, "Ga#8": 0.08, "Ga#6": 0.08, "B#1": 0.08, "Ga#7": 0.07, "N#4": 0.03, "N#2": 0.02, "N#3": 0.02}, "moves_for_a_longest_of_1": {"B#1": "-0.56 -0.30 -0.15", "N#2": "-0.31 -0.08 -0.02", "N#3": "-0.23 -0.20 -0.02", "N#4": "-0.31 -0.18 -0.12", "P#5": "-0.83 -0.46 -0.31", "Ga#6": "0.06 0.25 -0.05", "Ga#7": "0.05 0.03 0.25", "Ga#8": "0.25 -0.08 -0.06"}, "changes_of_bonds_with_those_moves": {"B#1–P#5": 0.35}, "isotopes_in_r²SCAN": [{"change": "¹⁰B in place of ¹¹B at B#1", "wavenumber_cm⁻¹": 406, "shift_cm⁻¹": 1.4}]}], "light_atoms_in_r²SCAN": [{"atom": "B#1", "neighbours_Å": {"N#2": 1.635, "N#3": 1.637, "N#4": 1.65, "P#5": 1.956}, "principal_axes": [{"axis": "-0.82 -0.47 -0.32", "force_constant_eV/Å²": 23.0, "own_wavenumber_cm⁻¹": 754, "quartiles_cm⁻¹": [670, 840, 840]}, {"axis": "-0.50 0.86 0.04", "force_constant_eV/Å²": 15.3, "own_wavenumber_cm⁻¹": 615, "quartiles_cm⁻¹": [470, 620, 750]}, {"axis": "-0.26 -0.19 0.95", "force_constant_eV/Å²": 14.6, "own_wavenumber_cm⁻¹": 600, "quartiles_cm⁻¹": [430, 620, 740]}]}], "bonds_by_method_Å": {"mean from B#1 to N#2, N#3 and N#4": {"r²SCAN": 1.641, "HSE06": 1.639, "PBEsol": 1.635, "RPBE": 1.629}}, "host_crystal": {"primitive_cell_Å": ["3.1839 0.0000 0.0000", "-1.5920 2.7574 0.0000", "0.0000 0.0000 5.1846"], "supercell_matrices": {"72 sites": [[-2, 1, 1], [2, -1, 1], [3, 3, 1]]}}, "run_times": ["r²SCAN relaxation, force constants and local modes, in VASP, in the small cell (72 atoms): 5,693 s on 16 vCPUs (AMD EPYC).", "HSE06 relaxation and displacements, in VASP, in the small cell (72 atoms): 2,324 s on 32 vCPUs (Intel Xeon).", "PBEsol relaxation and displacements, in VASP, in the small cell (72 atoms): 494 s on 16 vCPUs (Intel Xeon).", "RPBE relaxation and displacements, in VASP, in the small cell (72 atoms): 546 s on 16 vCPUs (AMD EPYC).", "r²SCAN single point at another spin, in VASP, in the small cell (72 atoms): 197 s on 16 vCPUs (Intel Xeon)."]}